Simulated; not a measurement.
{"material": "Cmcm NbB(111) on Pnnm FeSe₂(010)", "family": "metals on semiconductors and insulators", "design": {"substrate": "FeSe2", "film": "NbB", "fit": 1}, "method": "One abrupt interface between two stoichiometric slabs in vacuum, at 0 K, with the film strained to the substrate. Indices are on the axes of each space group's standard setting. Each crystal was relaxed beforehand in r²SCAN+rVV10 in VASP. The learned potential PET-MAD ranked its faces and endings, and with D3 chose the arrangement, and but for magnetic metals and some other magnets set the film's thinning and inner displacements and each slab's far face, which DFT holds as they are. r²SCAN+rVV10 in our DFT code (PAW, 480 eV, dipole correction) relaxed up to 6 Å on each side of the interface, and the same atoms of each slab alone, for up to three pairs of endings. The values are those of the pair with the highest work of separation less the cost of its two cuts, which is the potential's less what the bare slabs gain in DFT. Band edges are those of the unstrained bulk crystals in HSE06, plus any spin–orbit shift, lined up by the atoms' potentials in each slab's middle, and followed to the interface along any field there. The spin–orbit shifts of FeSe₂ are from r²SCAN in VASP.", "check_against_measurements": {"summary": "The barriers were compared with published measurements on 249 pairs, whatever face was measured and with a pair's two barriers related by its measured gap, and were 0.45 eV off for electrons and 0.53 for holes (root mean square), with the largest misses on wide gaps. Their differences between two substrates under one metal beat predicting none, though for electrons only narrowly without the gaps of over 5 eV, but those between two metals on one substrate didn't: they were 0.44 eV off against 0.38, though 70% of those measured at 0.2 eV or more had the right sign. The works were compared with those of 62 pairs, mostly from liquid drops on ceramics or glass and then raised by 28% (the median by which the solid metals' calculated surface energies exceed their liquids' measured surface tensions), and were 0.76 J/m² too high on average, most of all on nitrides, SiC and diamond, and their differences were worse than predicting none (1.04 against 0.54 J/m²). The dipole is unchecked. Where two metals' barriers were calculated to differ by 0.65 eV or more, the measured difference was typically a third of that, so a ranking of metals is the calculation's, and may not hold in real contacts. The 25 electron barriers that were calculated at 0.6 eV or less, with 1.5 eV or more for holes, were 0.5 eV too low on average. About a fifth of the library was added after this comparison: most of its magnets, ordered alloys and semimetals, every crystal of over 24 atoms, and those with Pr, Nd or a noble gas. Eleven electron barriers with those metals, seven of them Cr's, were then 0.77 eV off, or 0.43 without Cr on BN, which was 2.2 eV too low. Three more were stopped unfinished.", "properties": {"electron barrier": {"bar": "missed, with an error in a change of substrate of 0.63 eV, against a bar of 0.40 and 1.31 for predicting no change", "least_change_taken_as_resolved": "0.65 eV"}, "hole barrier": {"bar": "missed, with an error in a change of substrate of 0.80 eV, against a bar of 0.40 and 1.71 for predicting no change", "least_change_taken_as_resolved": "0.8 eV"}}, "failed": {"a barrier's change between two metals on one substrate": "an error of 0.44 eV, against a bar of 0.40 and 0.38 for predicting no change", "work of separation": "an error in a change of 1.04 J/m², against a bar of 0.45 and 0.54 for predicting no change"}}, "known_limit": "Against measurements of liquid metals on crystals with a gap, this method's works of separation did worse than predicting no change. They are those of ideal, clean faces, and can be many times the measured ones, above all on diamond, SiC and nitrides.", "warnings": ["Nothing tests how far the two crystals would react in time, or whether this interface could be grown. Other faces, endings or oxygen contents can give very different values."], "caution": "Some of these results are doubtful; see the notes after them.", "substrate": {"formula": "FeSe2", "space_group": "Pnnm", "lattice_lengths_A": [4.77, 5.745, 3.572], "face": "(010)", "cells_in_the_ending": 1, "outer_planes_before_relaxing": "Se, Fe at 0.8 Å, Se at 1.5 Å, Se at 2.9 Å", "on_the_relaxed_bare_face": "each element's outermost atom lies at a depth of 0.0 Å for Se and 0.9 Å for Fe", "hse06_gap_eV": 1.55, "r2scan_rvv10_gap_without_spin_orbit_coupling_eV": 0.79, "spin_orbit_coupling_included": true, "bare_ionisation_energy_eV": 5.53, "bare_electron_affinity_eV": 3.98}, "film": {"formula": "NbB", "space_group": "Cmcm", "lattice_lengths_A": [3.292, 8.725, 3.164], "face": "(111)", "cells_in_the_ending": 1, "outer_planes_before_relaxing": "NbB, NbB at 0.7 Å, NbB at 2.3 Å, NbB at 3.0 Å", "on_the_relaxed_bare_face": "each element's outermost atom lies at a depth of 0.0 Å for B and 0.1 Å for Nb", "note": "The lattice lengths are the unstrained crystal's, and the bare levels the strained film's.", "bare_work_function_eV": 4.27}, "fit": "4 cells of NbB(111) on 5 of FeSe₂(010), with [1-10] along [100], in 85.2 Å² and 216 atoms; the film is strained by +2.3% and +1.1% in the plane and −0.6% along its normal", "values": {"electron_barrier_eV": 0.82, "hole_barrier_eV": 0.73, "work_of_separation_J_per_m2": 2.16, "shortest_distance_across_A": 1.98, "interface_dipole_eV": -0.53}, "standard_errors": {}, "definitions": {"electron_barrier_eV": "The substrate's conduction edge less the Fermi level.", "hole_barrier_eV": "The Fermi level less the substrate's valence edge.", "work_of_separation_J_per_m2": "The energy to part the interface into two relaxed slabs, with the film still strained.", "shortest_distance_across_A": "The shortest distance between an atom of the substrate and one of the film.", "interface_dipole_eV": "How far joining raises the film's levels against the substrate's, from where a common vacuum level puts them."}, "search": ["the learned potential PET-MAD, with D3's dispersion, relaxed 32 placings, and has a work of separation of 2.34 J/m² for this one", "FeSe₂ ends, before relaxing and in one cell of its face, in Se, Fe at 0.8 Å, Se at 1.5 Å, Se at 2.9 Å", "NbB ends, before relaxing and in one cell of its face, in NbB, NbB at 0.7 Å, NbB at 2.3 Å, NbB at 3.0 Å"], "other_endings": [], "bonding": "shortest distance across 1.98 Å (B–Se, the film's atom first); contacts within 1.17 times their covalent radii and 0.7 Å of both atoms' shortest: B–Se 2.3 per nm² at 1.98–2.16 Å, B–Fe 2.3 per nm² at 2.31–2.50 Å, Nb–Se 12.9 per nm² at 2.47–3.26 Å, Nb–Fe 4.7 per nm² at 2.76–3.36 Å", "structure": {"cell_A": [[0.0, 4.77, 0.0], [-17.858, 0.0, 0.0], [0.0, 0.0, 48.0]], "symbols": "Se Fe Se Se Fe Se Se Fe Se Se Fe Se Se Fe Se Se Fe Se Se Fe Se Se Fe Se Se Fe Se Se Fe Se Se Fe Se Se Fe Se Se Fe Se Se Fe Se Se Fe Se Se Fe Se Se Fe Se Se Fe Se Se Fe Se Se Fe Se Se Fe Se Se Fe Se Se Fe Se Se Fe Se Se Fe Se Se Fe Se Se Fe Se Se Fe Se Se Fe Se Se Fe Se Se Fe Se Se Fe Se Se Fe Se Se Fe Se Se Fe Se Se Fe Se Se Fe Se Se Fe Se Se Fe Se Se Fe Se B Nb Nb B B Nb Nb B B Nb Nb B B Nb Nb B B Nb Nb B B Nb Nb B B Nb Nb B B Nb Nb B B Nb Nb B B Nb Nb B B Nb Nb B B Nb Nb B B Nb Nb B B Nb Nb B B Nb Nb B B Nb Nb B B Nb Nb B B Nb Nb B B Nb Nb B B Nb Nb B B Nb Nb B B Nb Nb B B Nb Nb B B Nb Nb B", "substrate_atoms": 120, "positions_from_the_learned_potential_A": [[-14.29, 3.74, 6.57], [-12.5, 2.48, 7.47], [-14.29, 1.02, 8.05], [-12.5, 3.42, 9.48], [-14.29, 4.76, 10.23], [-12.5, 1.37, 10.98], [-14.29, 3.75, 12.35], [-12.5, 2.39, 13.1], [-14.29, 1.02, 13.85], [-12.5, 3.4, 15.22], [-14.29, 0.0, 15.97], [-12.5, 1.37, 16.72], [-14.29, 3.75, 18.1], [-12.5, 2.39, 18.85], [-14.29, 1.02, 19.6], [-12.5, 3.4, 20.97], [-14.29, 0.0, 21.72], [-12.5, 1.37, 22.47], [-14.28, 3.77, 23.81], [-12.5, 2.39, 24.58], [-14.3, 1.08, 25.3], [-12.56, 3.43, 26.66], [-14.34, 0.02, 27.33], [-12.5, 1.14, 28.2], [-10.72, 3.74, 6.57], [-8.93, 2.48, 7.47], [-10.72, 1.02, 8.05], [-8.93, 3.42, 9.48], [-10.72, 4.76, 10.23], [-8.93, 1.37, 10.98], [-10.71, 3.75, 12.35], [-8.93, 2.39, 13.1], [-10.71, 1.02, 13.85], [-8.93, 3.4, 15.22], [-10.71, 0.0, 15.97], [-8.93, 1.37, 16.72], [-10.71, 3.75, 18.1], [-8.93, 2.39, 18.85], [-10.71, 1.02, 19.6], [-8.93, 3.4, 20.97], [-10.71, 0.0, 21.72], [-8.93, 1.37, 22.47], [-10.7, 3.73, 23.83], [-8.92, 2.35, 24.59], [-10.73, 0.99, 25.33], [-8.93, 3.34, 26.68], [-10.72, 4.69, 27.42], [-8.88, 1.15, 28.04], [-7.14, 3.74, 6.57], [-5.36, 2.48, 7.47], [-7.14, 1.02, 8.05], [-5.36, 3.42, 9.48], [-7.14, 4.76, 10.23], [-5.36, 1.37, 10.98], [-7.14, 3.75, 12.35], [-5.36, 2.39, 13.1], [-7.14, 1.02, 13.85], [-5.36, 3.4, 15.22], [-7.14, 0.0, 15.97], [-5.36, 1.37, 16.72], [-7.14, 3.75, 18.1], [-5.36, 2.39, 18.85], [-7.14, 1.02, 19.6], [-5.36, 3.4, 20.97], [-7.14, 0.0, 21.72], [-5.36, 1.37, 22.47], [-7.13, 3.72, 23.84], [-5.34, 2.35, 24.63], [-7.11, 0.95, 25.35], [-5.31, 3.35, 26.79], [-7.14, 4.6, 27.51], [-5.45, 1.12, 28.33], [-3.57, 3.74, 6.57], [-1.79, 2.48, 7.47], [-3.57, 1.02, 8.05], [-1.79, 3.42, 9.48], [-3.57, 4.76, 10.23], [-1.79, 1.37, 10.98], [-3.57, 3.75, 12.35], [-1.79, 2.39, 13.1], [-3.57, 1.02, 13.85], [-1.79, 3.4, 15.22], [-3.57, 0.0, 15.97], [-1.79, 1.37, 16.72], [-3.57, 3.75, 18.1], [-1.79, 2.39, 18.85], [-3.57, 1.02, 19.6], [-1.79, 3.4, 20.97], [-3.57, 0.0, 21.72], [-1.79, 1.37, 22.47], [-3.58, 3.76, 23.87], [-1.79, 2.42, 24.61], [-3.55, 1.03, 25.4], [-1.75, 3.56, 26.74], [-3.52, 4.75, 27.75], [-1.73, 1.45, 28.19], [-0.0, 3.74, 6.57], [-16.07, 2.48, 7.47], [-0.0, 1.02, 8.05], [-16.07, 3.42, 9.48], [-0.0, 4.76, 10.23], [-16.07, 1.37, 10.98], [0.0, 3.75, 12.35], [-16.07, 2.39, 13.1], [0.0, 1.02, 13.85], [-16.07, 3.4, 15.22], [0.0, 0.0, 15.97], [-16.07, 1.37, 16.72], [0.0, 3.75, 18.1], [-16.07, 2.39, 18.85], [0.0, 1.02, 19.6], [-16.07, 3.4, 20.97], [0.0, 0.0, 21.72], [-16.07, 1.37, 22.47], [-0.02, 3.78, 23.83], [-16.08, 2.44, 24.57], [-0.0, 1.09, 25.34], [-16.09, 3.59, 26.6], [-17.83, 0.11, 27.5], [-16.09, 1.49, 28.18], [-7.63, 2.9, 41.43], [-5.57, 4.1, 41.31], [-8.27, 0.56, 40.84], [-6.22, 1.91, 40.82], [-9.78, 1.64, 39.35], [-7.74, 2.98, 39.13], [-5.95, 0.55, 38.73], [-8.37, 0.69, 38.52], [-7.47, 1.63, 37.15], [-9.89, 1.77, 36.96], [-8.11, 4.12, 36.51], [-6.07, 0.68, 36.32], [-9.64, 0.45, 34.97], [-7.6, 1.77, 34.77], [-5.81, 4.13, 34.32], [-8.23, 4.27, 34.14], [-7.34, 0.47, 32.75], [-9.74, 0.61, 32.57], [-7.96, 2.95, 32.15], [-5.95, 4.28, 31.95], [-9.49, 4.01, 30.56], [-7.41, 0.65, 30.33], [-5.71, 3.11, 29.88], [-8.09, 3.17, 29.88], [-12.1, 1.71, 41.43], [-10.04, 2.91, 41.31], [-12.73, 4.13, 40.84], [-10.68, 0.71, 40.82], [-14.24, 0.45, 39.35], [-12.2, 1.79, 39.13], [-10.41, 4.12, 38.73], [-12.83, 4.27, 38.52], [-11.93, 0.44, 37.15], [-14.36, 0.58, 36.96], [-12.57, 2.93, 36.51], [-10.53, 4.25, 36.32], [-14.1, 4.03, 34.97], [-12.06, 0.58, 34.77], [-10.27, 2.94, 34.34], [-12.7, 3.07, 34.15], [-11.8, 4.03, 32.79], [-14.22, 4.15, 32.58], [-12.43, 1.74, 32.21], [-10.39, 3.1, 31.98], [-13.96, 2.84, 30.59], [-11.87, 4.22, 30.45], [-10.17, 1.81, 30.01], [-12.56, 1.96, 29.99], [-16.56, 0.51, 41.43], [-14.5, 1.72, 41.31], [-17.2, 2.94, 40.84], [-15.15, 4.29, 40.82], [-0.85, 4.03, 39.35], [-16.67, 0.59, 39.13], [-14.88, 2.93, 38.73], [-17.3, 3.07, 38.52], [-16.4, 4.02, 37.15], [-0.97, 4.16, 36.96], [-17.04, 1.74, 36.51], [-15.0, 3.06, 36.32], [-0.71, 2.83, 34.97], [-16.53, 4.16, 34.77], [-14.75, 1.73, 34.33], [-17.17, 1.86, 34.12], [-16.27, 2.81, 32.76], [-0.84, 2.93, 32.54], [-16.9, 0.5, 32.12], [-14.87, 1.86, 31.95], [-0.53, 1.54, 30.61], [-16.35, 2.93, 30.39], [-14.51, 0.52, 30.0], [-17.11, 0.43, 29.77], [-3.17, 4.09, 41.43], [-1.11, 0.53, 41.31], [-3.8, 1.75, 40.84], [-1.76, 3.1, 40.82], [-5.31, 2.83, 39.35], [-3.27, 4.17, 39.13], [-1.48, 1.74, 38.73], [-3.91, 1.88, 38.52], [-3.0, 2.82, 37.15], [-5.43, 2.97, 36.96], [-3.64, 0.54, 36.51], [-1.6, 1.87, 36.32], [-5.17, 1.64, 34.97], [-3.13, 2.96, 34.77], [-1.35, 0.53, 34.31], [-3.78, 0.68, 34.12], [-2.88, 1.62, 32.75], [-5.3, 1.79, 32.54], [-3.51, 4.09, 32.13], [-1.47, 0.62, 31.91], [-5.01, 0.41, 30.68], [-2.98, 1.71, 30.37], [-1.24, 4.05, 29.87], [-3.65, 4.18, 29.82]], "relaxed_positions_A": [[-14.29, 3.74, 6.57], [-12.5, 2.48, 7.47], [-14.29, 1.02, 8.05], [-12.5, 3.42, 9.48], [-14.29, 4.76, 10.23], [-12.5, 1.37, 10.98], [-14.29, 3.75, 12.35], [-12.5, 2.39, 13.1], [-14.29, 1.02, 13.85], [-12.5, 3.4, 15.22], [-14.29, 0.0, 15.97], [-12.5, 1.37, 16.72], [-14.29, 3.75, 18.1], [-12.5, 2.39, 18.85], [-14.29, 1.02, 19.6], [-12.5, 3.4, 20.97], [-14.29, 0.0, 21.72], [-12.5, 1.37, 22.47], [-14.28, 3.77, 23.82], [-12.51, 2.39, 24.58], [-14.3, 1.09, 25.32], [-12.56, 3.41, 26.7], [-14.35, 0.02, 27.35], [-12.5, 1.02, 28.31], [-10.72, 3.74, 6.57], [-8.93, 2.48, 7.47], [-10.72, 1.02, 8.05], [-8.93, 3.42, 9.48], [-10.72, 4.76, 10.23], [-8.93, 1.37, 10.98], [-10.71, 3.75, 12.35], [-8.93, 2.39, 13.1], [-10.71, 1.02, 13.85], [-8.93, 3.4, 15.22], [-10.71, 0.0, 15.97], [-8.93, 1.37, 16.72], [-10.71, 3.75, 18.1], [-8.93, 2.39, 18.85], [-10.71, 1.02, 19.6], [-8.93, 3.4, 20.97], [-10.71, 0.0, 21.72], [-8.93, 1.37, 22.47], [-10.71, 3.74, 23.84], [-8.92, 2.36, 24.59], [-10.72, 1.0, 25.36], [-8.92, 3.37, 26.68], [-10.68, 4.7, 27.44], [-8.83, 1.16, 28.07], [-7.14, 3.74, 6.57], [-5.36, 2.48, 7.47], [-7.14, 1.02, 8.05], [-5.36, 3.42, 9.48], [-7.14, 4.76, 10.23], [-5.36, 1.37, 10.98], [-7.14, 3.75, 12.35], [-5.36, 2.39, 13.1], [-7.14, 1.02, 13.85], [-5.36, 3.4, 15.22], [-7.14, 0.0, 15.97], [-5.36, 1.37, 16.72], [-7.14, 3.75, 18.1], [-5.36, 2.39, 18.85], [-7.14, 1.02, 19.6], [-5.36, 3.4, 20.97], [-7.14, 0.0, 21.72], [-5.36, 1.37, 22.47], [-7.13, 3.72, 23.83], [-5.34, 2.36, 24.6], [-7.12, 0.97, 25.33], [-5.31, 3.33, 26.75], [-7.1, 4.65, 27.42], [-5.43, 1.19, 28.23], [-3.57, 3.74, 6.57], [-1.79, 2.48, 7.47], [-3.57, 1.02, 8.05], [-1.79, 3.42, 9.48], [-3.57, 4.76, 10.23], [-1.79, 1.37, 10.98], [-3.57, 3.75, 12.35], [-1.79, 2.39, 13.1], [-3.57, 1.02, 13.85], [-1.79, 3.4, 15.22], [-3.57, 0.0, 15.97], [-1.79, 1.37, 16.72], [-3.57, 3.75, 18.1], [-1.79, 2.39, 18.85], [-3.57, 1.02, 19.6], [-1.79, 3.4, 20.97], [-3.57, 0.0, 21.72], [-1.79, 1.37, 22.47], [-3.58, 3.75, 23.85], [-1.79, 2.42, 24.61], [-3.57, 1.02, 25.39], [-1.77, 3.53, 26.73], [-3.56, 4.76, 27.64], [-1.77, 1.45, 28.19], [-0.0, 3.74, 6.57], [-16.07, 2.48, 7.47], [-0.0, 1.02, 8.05], [-16.07, 3.42, 9.48], [-0.0, 4.76, 10.23], [-16.07, 1.37, 10.98], [0.0, 3.75, 12.35], [-16.07, 2.39, 13.1], [0.0, 1.02, 13.85], [-16.07, 3.4, 15.22], [0.0, 0.0, 15.97], [-16.07, 1.37, 16.72], [0.0, 3.75, 18.1], [-16.07, 2.39, 18.85], [0.0, 1.02, 19.6], [-16.07, 3.4, 20.97], [0.0, 0.0, 21.72], [-16.07, 1.37, 22.47], [-0.02, 3.78, 23.82], [-16.09, 2.43, 24.58], [-0.01, 1.07, 25.34], [-16.09, 3.56, 26.63], [-17.86, 0.1, 27.47], [-16.14, 1.46, 28.22], [-7.58, 2.87, 41.5], [-5.52, 4.08, 41.38], [-8.22, 0.53, 40.91], [-6.17, 1.88, 40.89], [-9.73, 1.61, 39.42], [-7.69, 2.95, 39.2], [-5.9, 0.52, 38.8], [-8.32, 0.66, 38.59], [-7.42, 1.6, 37.22], [-9.85, 1.74, 37.03], [-8.06, 4.09, 36.58], [-6.02, 0.65, 36.39], [-9.59, 0.42, 35.04], [-7.55, 1.74, 34.84], [-5.77, 4.1, 34.39], [-8.2, 4.25, 34.21], [-7.31, 0.43, 32.82], [-9.71, 0.57, 32.63], [-7.94, 2.92, 32.22], [-5.92, 4.24, 32.04], [-9.46, 4.0, 30.62], [-7.39, 0.59, 30.4], [-5.67, 3.05, 29.97], [-8.08, 3.12, 29.98], [-12.05, 1.68, 41.5], [-9.99, 2.88, 41.38], [-12.68, 4.1, 40.91], [-10.64, 0.69, 40.89], [-14.19, 0.42, 39.42], [-12.15, 1.76, 39.2], [-10.36, 4.1, 38.8], [-12.79, 4.24, 38.59], [-11.88, 0.41, 37.22], [-14.31, 0.55, 37.03], [-12.52, 2.9, 36.58], [-10.48, 4.23, 36.39], [-14.05, 4.0, 35.04], [-12.01, 0.55, 34.84], [-10.24, 2.91, 34.4], [-12.66, 3.05, 34.22], [-11.75, 4.01, 32.87], [-14.19, 4.12, 32.66], [-12.41, 1.73, 32.25], [-10.36, 3.07, 32.05], [-13.94, 2.84, 30.65], [-11.86, 4.21, 30.54], [-10.16, 1.83, 30.04], [-12.55, 2.0, 30.02], [-16.51, 0.48, 41.5], [-14.45, 1.69, 41.38], [-17.15, 2.91, 40.91], [-15.1, 4.26, 40.89], [-0.8, 4.0, 39.42], [-16.62, 0.57, 39.2], [-14.83, 2.9, 38.8], [-17.25, 3.05, 38.59], [-16.35, 3.99, 37.22], [-0.92, 4.13, 37.03], [-16.99, 1.71, 36.58], [-14.95, 3.03, 36.39], [-0.66, 2.8, 35.04], [-16.48, 4.13, 34.84], [-14.71, 1.71, 34.41], [-17.13, 1.84, 34.19], [-16.23, 2.78, 32.84], [-0.8, 2.89, 32.61], [-16.87, 0.49, 32.2], [-14.84, 1.84, 32.03], [-0.52, 1.49, 30.67], [-16.33, 2.89, 30.49], [-14.5, 0.54, 30.06], [-17.11, 0.39, 29.84], [-3.12, 4.06, 41.5], [-1.06, 0.5, 41.38], [-3.75, 1.72, 40.91], [-1.71, 3.07, 40.89], [-5.26, 2.81, 39.42], [-3.22, 4.14, 39.2], [-1.44, 1.71, 38.8], [-3.86, 1.85, 38.59], [-2.95, 2.79, 37.22], [-5.38, 2.94, 37.03], [-3.6, 0.52, 36.58], [-1.55, 1.84, 36.39], [-5.12, 1.61, 35.04], [-3.09, 2.93, 34.84], [-1.31, 0.51, 34.38], [-3.73, 0.65, 34.19], [-2.84, 1.58, 32.82], [-5.27, 1.76, 32.62], [-3.48, 4.06, 32.19], [-1.44, 0.59, 31.98], [-5.0, 0.37, 30.74], [-2.97, 1.69, 30.43], [-1.25, 4.04, 29.91], [-3.64, 4.16, 29.87]], "largest_force_eV_per_A": 0.056}, "notes_on_the_results": {"warnings": ["The slab of FeSe₂ carries a field, by which its levels are put 0.13 eV lower at the interface than in its middle. The values are less sure for that.", "Alone, the slab of FeSe₂ has states deep in its gap, as a face that isn't fully reconstructed does. Its bare levels, the dipole and the work may therefore be far from a real surface's, and so may the line-up where the crystals hardly bond.", "The comparison with measurements had no search of the whole zone, and took every spin–orbit shift from r²SCAN, so it doesn't test how the edges of FeSe₂ are found here."]}, "run_times": ["structure search with the learned potential PET-MAD and D3 (216 atoms): 375 s on 16 vCPUs (AMD EPYC).", "r²SCAN+rVV10 potentials and edges of a bulk crystal in our DFT code (6 atoms): 6 s on 16 vCPUs (AMD EPYC).", "HSE06 band edges of a bulk crystal in our DFT code (6 atoms): 12 s on 16 vCPUs (AMD EPYC).", "r²SCAN+rVV10 relaxation of a slab in our DFT code, 3 runs (96 to 216 atoms): 93 to 2,637 s each on 16 vCPUs (AMD EPYC, Intel Xeon).", "r²SCAN+rVV10 single point of a slab in our DFT code (216 atoms): 319 s on 60 vCPUs (AMD EPYC).", "r²SCAN+rVV10 single point of a slab in our DFT code, 2 runs (96 to 120 atoms): 109 to 117 s each on 16 vCPUs (AMD EPYC, Intel Xeon).", "HSE06 band edges of FeSe₂, at listed points and over the zone, in our DFT code (6 atoms): 11 s on 16 vCPUs (AMD EPYC)."]}